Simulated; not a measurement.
{"formula": "ThRu2GeSi", "space_group": "I4mm", "property": "Bader charges", "method": {"name": "r²SCAN, with Bader's analysis of the density", "program": "our DFT code", "known_error": "In our tests on over 100 crystals, our DFT code's and VASP's mean charges of an element differed by 0.01 e in the median, and by about 0.3 e at most, in perchlorates, where our DFT code's match a calculation with all the electrons."}, "notes": ["A Bader charge is not an oxidation state: in a salt it's usually smaller, and in an alloy it also counts how the atoms share the space.", "Our own script averages the atoms' charges, and gives any maximum of the density on a bond between two like atoms of a non-metal or metalloid to those atoms.", "Electrons between the atoms, as in an electride, count as an atom's unless the density has a maximum there.", "The values leave out spin–orbit coupling."], "structure": {"cell": {"a": 4.245, "c": 9.839}, "sites": [["Th", "2a", 0, 0, 0], ["Ru", "4b", 0, 0.5, 0.2437], ["Ge", "2a", 0, 0, 0.3706], ["Si", "2a", 0, 0, 0.6355]], "relaxed_in": "r²SCAN", "starting_structure": "a guess, made by putting other elements into another crystal's structure, and relaxing or resizing it with learned potentials"}, "values": {"mean_charges_e": {"Th": 1.89, "Ru": -0.9, "Ge": -0.33, "Si": 0.25}, "mean_basin_volumes_Å3": {"Th": 21.3, "Ru": 18.6, "Ge": 16.6, "Si": 13.6}}, "ground_state": {"method": "r²SCAN", "program": "our DFT code", "energy_above_hull_meV_per_atom": 0, "magnetic_order": "none"}, "run_times": {"this_property": ["Our DFT code, r²SCAN single point with Bader charges (5 atoms, 972 k-points): 13 s on 4 vCPUs (AMD EPYC)."]}}